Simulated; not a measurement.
{"property": "local vibrational modes of a defect", "host": "zinc-blende ZnS", "formula": "ZnS", "defect": "an interstitial H paired with an interstitial H", "symbol": "H_i–H_i", "charge": "0", "space_group_of_the_host": "F-43m", "series": ["Local modes of an interstitial H paired with another defect, in zinc-blende ZnS", "Local modes of H_i–H_i in zinc-blende ZnS, by charge", "Local modes of H_i–H_i(0) across hosts"], "method": "Every value is calculated by DFT, and not measured, in the plane-wave PAW program VASP 6.6.1, and is in the meta-GGA r²SCAN unless it's under another method's name. The cell has 64 sites, on the lattice of r²SCAN in our DFT code, with a shifted 2×2×2 k-mesh, a cutoff of 500 eV and the PAW files H_GW, S_GW and Zn_GW. Each run began with a rough one in PBEsol. The form and spin that it starts from were the lowest at this charge in HSE06, in a search of many sites, shapes and spins in our DFT code, on an earlier build, in which this charge is stable for some Fermi levels. That leaves out states whose carrier spreads into the host's bands. Such a search misses a lower form in about 4% of cases. r²SCAN relaxed that start, and moved each light atom (H#2 and H#1) by ±0.02 Å along three axes. The other force constants began as the perfect supercell's in r²SCAN, with guessed springs for new bonds. Those that a local mode needs were then calculated, by further moves along it, until at least 95% of it lay along calculated moves. That analysis is by our own code. To compare methods, r²SCAN, the screened hybrid HSE06 and the GGAs PBEsol and RPBE were each set to relax the defect in a cell of 64 sites with one k-point, and to move it there along the highest of those modes, up to three (only the highest of a degenerate set), allowing for a small change in their shape. All keep that one lattice. Each method's own would change its values. A stretch's anharmonic levels solve Schrödinger's equation on r²SCAN's curve along that mode alone. That leaves out its coupling to bends, rotation and the neighbours' own motion, which matters most for H between two atoms or in a strong hydrogen bond. There is no dispersion term, spin–orbit coupling, temperature or zero-point expansion of the lattice.", "lab_check": "For modes of H, r²SCAN passed a check against 43 measured lines, mostly stretches, in Si, Ge, III–V and II–VI compounds and oxides. Taking the anharmonic fundamental where one is given, it was 3.3% off on average and 12% at worst, and its changes between defects in one host were 15% off, with the right sign in all 61 that were over 3%. Ten of those stretches have only a harmonic value, which was 5% too high on average. With the same anharmonic shifts, HSE06 was about 4% off (mostly too high), PBEsol 6% (mostly too low) and RPBE 3%. Over both H and heavier atoms, 45 isotope shifts were 4.6% off. Most of the measured lines were read in abstracts, reviews and tables, and no mode in a gap of the host's bands was among them.", "known_error": "No larger cell was tried in this host. In silicon, a cell of this size with this k-mesh mostly gave wavenumbers up to 3% lower than one of 216 sites, and another structure for H beside Pt or Ag. Harder PAW files at 950 eV changed 115 defects' modes by 0.5% on average and 7% at most. Moving every atom changed three defects' by at most 0.2%. A mode near a band's edge can count as local in one cell and not in another, and one can be missed if it's weakly localised, above all in a gap, or if it lies mostly on a displaced neighbour. Under 1,000 cm⁻¹ HSE06's values, which come from its forces, are now and then rough. ", "definitions": "A local mode here lies outside the perfect crystal's phonon bands (over 1% above their top, or in a gap and 2.5% clear of them), and has at least 30% of its kinetic energy on the light atoms and their neighbours. The defect's other atoms may have modes of their own, which are given apart, and only where they were calculated and lie over 2% above the bands. The point group is that of the atoms within about 3 Å of the defect, to 0.05 Å. Modes that it makes degenerate are given as one, at their mean, since the cell's shape and its k-points can split them, and can lower the point group too. Wavenumbers are harmonic unless they're called anharmonic, and are for each element's commonest isotope. Whether a mode shows in infrared absorption or Raman scattering isn't calculated. A light atom's force constants and own wavenumbers are with every other atom held, along its three principal axes, and aren't lines of a spectrum. Its quartiles are those of the wavenumbers among which its kinetic energy along that axis is shared once all atoms move. Inside the host's bands these are rough, since they rest mostly on the perfect crystal's force constants, and are no sharp lines. A small v is a vacancy.", "structure_in_r²SCAN": {"shape": "One H lies between the sites, with 1 H at 0.74 Å, 4 Zn at 2.20 to 2.62 Å and 1 S at 2.35 Å. One H lies between the sites, with 1 H at 0.74 Å, 4 Zn at 2.20 to 2.62 Å and 1 S at 2.35 Å. Those two atoms are 0.74 Å apart.", "point_group": "D2d", "atoms_Å": {"H#1": "0.000 0.000 0.000", "H#2": "-0.007 0.742 0.007", "S#3": "-2.739 0.371 0.001", "S#4": "2.734 0.371 0.001"}, "largest_force_left_eV/Å": 0.008}, "electrons_in_r²SCAN": {"net_spin_μB": 0, "least_gap_within_one_spin_at_the_k_point_eV": 3.67, "energies_of_other_net_spins_above_it_unrelaxed_with_64_sites_and_one_k_point_eV": {"2 μB": 3.57}}, "top_of_the_host's_phonon_bands_in_r²SCAN": "352 cm⁻¹, from the force constants of a perfect cell of 216 sites. Those lack the long-range field of the longest longitudinal optical waves, which may lie higher, or in a gap. Without that field a gap among the optical bands can also close, and a mode in it then isn't listed.", "local_modes": [{"r²SCAN_wavenumber_cm⁻¹": 4262, "degeneracy": 1, "lies": "1113% above the host's phonon bands", "motion": "It mainly stretches H#1–H#2.", "shares_of_its_kinetic_energy": {"H#1": 0.5, "H#2": 0.5}, "moves_for_a_longest_of_1": {"H#1": "0.01 -1.00 -0.01", "H#2": "-0.01 1.00 0.01"}, "changes_of_bonds_with_those_moves": {"H#1–H#2": 2.0}, "direction_of_H#2's_move": "1° from a ⟨100⟩ direction", "isotopes_in_r²SCAN": [{"change": "D in place of H at H#2 and H#1", "wavenumber_cm⁻¹": 3015, "shift_cm⁻¹": -1247.2, "ratio_of_H's_to_D's": 1.414}], "anharmonic_in_r²SCAN": {"fundamental_cm⁻¹": 3996, "change_from_the_harmonic_%": -6.2, "first_overtone_cm⁻¹": 7719, "fundamental_with_D_cm⁻¹": 2884, "ratio_of_H's_to_D's": 1.386, "change_in_H#2–H#1_in_Å_and_energy_in_eV": ["-0.319 4.261", "-0.159 0.636", "0.000 0.000", "0.159 0.307", "0.319 0.908", "0.478 1.546", "0.638 2.131"]}, "by_method_with_64_sites_and_one_k_point_cm⁻¹": {"r²SCAN": 4284, "HSE06": 4287, "PBEsol": 3955, "RPBE": 4194}, "methods'_range_as_%_of_their_mean": 8.0}, {"r²SCAN_wavenumber_cm⁻¹": 765, "degeneracy": 2, "split_in_this_cell_into_cm⁻¹": [769, 762], "lies": "118% above the host's phonon bands", "motion": "The H₂ molecule mainly rattles as a whole.", "shares_of_its_kinetic_energy": {"H#1": 0.49, "H#2": 0.48}, "isotopes_in_r²SCAN": [{"change": "D in place of H at H#2 and H#1", "wavenumber_cm⁻¹": 548, "shift_cm⁻¹": -217.1, "ratio_of_H's_to_D's": 1.396}], "by_method_with_64_sites_and_one_k_point_cm⁻¹": {"r²SCAN": 766, "HSE06": 790, "PBEsol": 737, "RPBE": 756}, "methods'_range_as_%_of_their_mean": 7.0}, {"r²SCAN_wavenumber_cm⁻¹": 660, "degeneracy": 1, "lies": "88% above the host's phonon bands", "motion": "The H₂ molecule mainly rattles as a whole.", "shares_of_its_kinetic_energy": {"H#1": 0.48, "H#2": 0.48}, "moves_for_a_longest_of_1": {"H#1": "0.00 1.00 -0.01", "H#2": "0.00 1.00 -0.01"}, "direction_of_H#2's_move": "1° from a ⟨100⟩ direction", "isotopes_in_r²SCAN": [{"change": "D in place of H at H#2 and H#1", "wavenumber_cm⁻¹": 479, "shift_cm⁻¹": -181.2, "ratio_of_H's_to_D's": 1.378}], "by_method_with_64_sites_and_one_k_point_cm⁻¹": {"r²SCAN": 662, "HSE06": 654, "PBEsol": 637, "RPBE": 652}, "methods'_range_as_%_of_their_mean": 3.8}, {"r²SCAN_wavenumber_cm⁻¹": 228, "degeneracy": "unclear, as this cell splits it from a partner, or mixes it with another mode, or its partner was missed", "lies": "in the gap between the host's phonon bands, from 219 to 274 cm⁻¹", "motion": "The H₂ molecule turns, and its turning is far from harmonic.", "shares_of_its_kinetic_energy": {"H#1": 0.47, "H#2": 0.17, "S#3": 0.07, "S#4": 0.07}, "moves_for_a_longest_of_1": {"H#1": "0.57 -0.01 0.82", "H#2": "0.08 0.00 -0.59", "S#3": "0.07 0.00 0.01", "S#4": "0.07 0.00 0.00"}, "direction_of_H#1's_move": "10° from a ⟨110⟩ direction", "isotopes_in_r²SCAN": [{"change": "D in place of H at H#2 and H#1", "no_value": "It then mixes with other modes, or no longer counts as local."}]}], "light_atoms_in_r²SCAN": [{"atom": "H#2", "neighbours_Å": {"H#1": 0.742}, "principal_axes": [{"axis": "-0.01 1.00 0.01", "force_constant_eV/Å²": 34.4, "own_wavenumber_cm⁻¹": 3048}, {"axis": "-0.68 0.00 -0.73", "force_constant_eV/Å²": 1.8, "own_wavenumber_cm⁻¹": 696}, {"axis": "0.73 0.01 -0.68", "force_constant_eV/Å²": 0.52, "own_wavenumber_cm⁻¹": 374}], "harmonic_zero_point_energy_saved_by_D_meV": 60}, {"atom": "H#1", "neighbours_Å": {"H#2": 0.742}, "principal_axes": [{"axis": "0.01 -1.00 -0.01", "force_constant_eV/Å²": 34.4, "own_wavenumber_cm⁻¹": 3049}, {"axis": "-0.70 -0.01 0.71", "force_constant_eV/Å²": 1.83, "own_wavenumber_cm⁻¹": 703}, {"axis": "0.71 0.00 0.70", "force_constant_eV/Å²": 0.55, "own_wavenumber_cm⁻¹": 387}], "harmonic_zero_point_energy_saved_by_D_meV": 60}], "bonds_by_method_with_64_sites_and_one_k_point_Å": {"H#1–H#2": {"r²SCAN": 0.742, "HSE06": 0.745, "PBEsol": 0.771, "RPBE": 0.747}}, "host_crystal": {"primitive_cell_Å": ["2.6951 -2.6951 0.0000", "-2.6951 0.0000 -2.6951", "2.6951 2.6951 0.0000"], "supercell_matrices": {"64 sites": [[-2, 0, 2], [-2, 0, -2], [-2, -4, -2]]}}, "run_times": ["r²SCAN relaxation, force constants and local modes, in VASP, in the small cell, on a 2×2×2 k-mesh (66 atoms): 4,700 s on 32 vCPUs (Intel Xeon).", "r²SCAN relaxation and displacements, in VASP, in the small cell (66 atoms): 809 s on 16 vCPUs (Intel Xeon).", "HSE06 relaxation and displacements, in VASP, in the small cell (66 atoms): 2,180 s on 32 vCPUs (AMD EPYC).", "PBEsol relaxation and displacements, in VASP, in the small cell (66 atoms): 673 s on 16 vCPUs (Intel Xeon).", "RPBE relaxation and displacements, in VASP, in the small cell (66 atoms): 478 s on 16 vCPUs (Intel Xeon).", "r²SCAN single point at another spin, in VASP, in the small cell (66 atoms): 200 s on 16 vCPUs (AMD EPYC)."]}